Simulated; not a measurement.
{"material": "Cmcm ScSi(001) on R-3m Bi₂Te₂Se(0001)", "family": "metals on semiconductors and insulators", "design": {"substrate": "Bi2Te2Se", "film": "ScSi", "fit": 1}, "method": "One abrupt interface between two stoichiometric slabs in vacuum, at 0 K, with the film strained to the substrate. Indices are on the axes of each space group's standard setting. Each crystal was relaxed beforehand in r²SCAN+rVV10 in VASP. The learned potential PET-MAD ranked its faces and endings, and with D3 chose the arrangement, and but for magnetic metals and some other magnets set the film's thinning and inner displacements and each slab's far face, which DFT holds as they are. r²SCAN+rVV10 in our DFT code (PAW, 480 eV, dipole correction) relaxed up to 6 Å on each side of the interface, and the same atoms of each slab alone, for up to three pairs of endings. The values are those of the pair with the highest work of separation less the cost of its two cuts, which is the potential's less what the bare slabs gain in DFT. Band edges are those of the unstrained bulk crystals in HSE06, plus any spin–orbit shift, lined up by the atoms' potentials in each slab's middle, and followed to the interface along any field there. The spin–orbit shifts of Bi₂Te₂Se are HSE06's own, on that build. They're how far the whole zone's edges move, against the mean potential, when the coupling is turned on.", "check_against_measurements": {"summary": "The barriers were compared with published measurements on 249 pairs, whatever face was measured and with a pair's two barriers related by its measured gap, and were 0.45 eV off for electrons and 0.53 for holes (root mean square), with the largest misses on wide gaps. Their differences between two substrates under one metal beat predicting none, though for electrons only narrowly without the gaps of over 5 eV, but those between two metals on one substrate didn't: they were 0.44 eV off against 0.38, though 70% of those measured at 0.2 eV or more had the right sign. The works were compared with those of 62 pairs, mostly from liquid drops on ceramics or glass and then raised by 28% (the median by which the solid metals' calculated surface energies exceed their liquids' measured surface tensions), and were 0.76 J/m² too high on average, most of all on nitrides, SiC and diamond, and their differences were worse than predicting none (1.04 against 0.54 J/m²). The dipole is unchecked. Where two metals' barriers were calculated to differ by 0.65 eV or more, the measured difference was typically a third of that, so a ranking of metals is the calculation's, and may not hold in real contacts. The 25 electron barriers that were calculated at 0.6 eV or less, with 1.5 eV or more for holes, were 0.5 eV too low on average. About a fifth of the library was added after this comparison: most of its magnets, ordered alloys and semimetals, every crystal of over 24 atoms, and those with Pr, Nd or a noble gas. Eleven electron barriers with those metals, seven of them Cr's, were then 0.77 eV off, or 0.43 without Cr on BN, which was 2.2 eV too low. Three more were stopped unfinished.", "properties": {"electron barrier": {"bar": "missed, with an error in a change of substrate of 0.63 eV, against a bar of 0.40 and 1.31 for predicting no change", "least_change_taken_as_resolved": "0.65 eV"}, "hole barrier": {"bar": "missed, with an error in a change of substrate of 0.80 eV, against a bar of 0.40 and 1.71 for predicting no change", "least_change_taken_as_resolved": "0.8 eV"}}, "failed": {"a barrier's change between two metals on one substrate": "an error of 0.44 eV, against a bar of 0.40 and 0.38 for predicting no change", "work of separation": "an error in a change of 1.04 J/m², against a bar of 0.45 and 0.54 for predicting no change"}}, "known_limit": "Against measurements of liquid metals on crystals with a gap, this method's works of separation did worse than predicting no change. They are those of ideal, clean faces, and can be many times the measured ones, above all on diamond, SiC and nitrides. Our DFT code often warns that a k-mesh, which is shifted off Γ, lacks the crystal's symmetry. For 107 bulk crystals with that warning, the HSE06 gaps were within 0.1 eV of VASP's. Its effect on the slabs is untested.", "warnings": ["Nothing tests how far the two crystals would react in time, or whether this interface could be grown. Other faces, endings or oxygen contents can give very different values."], "caution": "Some of these results are doubtful; see the notes after them.", "substrate": {"formula": "Bi2Te2Se", "space_group": "R-3m", "lattice_lengths_A": [4.306, 4.306, 30.945], "face": "(0001)", "cells_in_the_ending": 1, "outer_planes_before_relaxing": "Te, Bi at 1.8 Å", "on_the_relaxed_bare_face": "each element's outermost atom lies at a depth of 0.0 Å for Te, 1.8 Å for Bi and 3.6 Å for Se", "hse06_gap_eV": 0.24, "r2scan_rvv10_gap_without_spin_orbit_coupling_eV": 0.54, "spin_orbit_coupling_included": true, "bare_ionisation_energy_eV": 5.41, "bare_electron_affinity_eV": 5.17}, "film": {"formula": "ScSi", "space_group": "Cmcm", "lattice_lengths_A": [3.986, 9.885, 3.663], "face": "(001)", "cells_in_the_ending": 1, "outer_planes_before_relaxing": "ScSi, ScSi at 1.8 Å", "on_the_relaxed_bare_face": "each element's outermost atom lies at a depth of 0.0 Å for Si and 0.1 Å for Sc", "note": "The lattice lengths are the unstrained crystal's, and the bare levels the strained film's.", "bare_work_function_eV": 3.65}, "fit": "5 cells of ScSi(001) on 6 of Bi₂Te₂Se(0001), with [310] along [10-10], in 96.4 Å² and 160 atoms; the film is strained by +1.8% and −3.9% in the plane and +0.8% along its normal", "values": {"electron_barrier_eV": null, "hole_barrier_eV": null, "work_of_separation_J_per_m2": 0.65, "shortest_distance_across_A": 2.94, "interface_dipole_eV": null}, "standard_errors": {"electron_barrier_eV": null, "hole_barrier_eV": null, "interface_dipole_eV": null}, "definitions": {"electron_barrier_eV": "The substrate's conduction edge less the Fermi level.", "hole_barrier_eV": "The Fermi level less the substrate's valence edge.", "work_of_separation_J_per_m2": "The energy to part the interface into two relaxed slabs, with the film still strained.", "shortest_distance_across_A": "The shortest distance between an atom of the substrate and one of the film.", "interface_dipole_eV": "How far joining raises the film's levels against the substrate's, from where a common vacuum level puts them.", "standard_errors": "Rough allowances for tied endings, a field in a slab, charge in r²SCAN's bands or a semimetal's gap on the k-mesh. They aren't statistical, and leave out the method's own error."}, "search": ["the learned potential PET-MAD, with D3's dispersion, relaxed 32 placings, and has a work of separation of 0.87 J/m² for this one", "Bi₂Te₂Se ends, before relaxing and in one cell of its face, in Te, Bi at 1.8 Å", "ScSi ends, before relaxing and in one cell of its face, in ScSi, ScSi at 1.8 Å"], "other_endings": [], "bonding": "shortest distance across 2.94 Å (Sc–Te, the film's atom first); contacts within 1.17 times their covalent radii and 0.7 Å of both atoms' shortest: Sc–Te 6.2 per nm² at 2.94–3.31 Å", "structure": {"cell_A": [[0.0, 7.459, 0.0], [-12.919, 0.0, 0.0], [0.0, 0.0, 56.0]], "symbols": "Te Bi Se Bi Te Te Bi Se Bi Te Te Bi Se Bi Te Te Bi Se Bi Te Te Bi Se Bi Te Te Bi Se Bi Te Te Bi Se Bi Te Te Bi Se Bi Te Te Bi Se Bi Te Te Bi Se Bi Te Te Bi Se Bi Te Te Bi Se Bi Te Te Bi Se Bi Te Te Bi Se Bi Te Te Bi Se Bi Te Te Bi Se Bi Te Te Bi Se Bi Te Te Bi Se Bi Te Sc Si Sc Si Sc Si Sc Si Sc Si Sc Si Sc Si Sc Si Sc Si Sc Si Sc Si Sc Si Sc Si Sc Si Sc Si Sc Si Sc Si Sc Si Sc Si Sc Si Sc Si Sc Si Sc Si Sc Si Sc Si Sc Si Sc Si Sc Si Sc Si Sc Si Sc Si Sc Si Sc Si Sc Si Sc Si", "substrate_atoms": 90, "positions_from_the_learned_potential_A": [[-8.6, 0.0, 7.15], [-6.45, 1.25, 8.9], [-8.61, 2.49, 10.75], [-4.31, 0.0, 12.59], [-6.46, 1.24, 14.35], [-8.61, 2.49, 17.45], [-4.31, 0.0, 19.21], [-6.46, 1.24, 21.06], [-8.61, 2.49, 22.91], [-6.46, 3.73, 24.66], [-6.46, 1.24, 27.77], [-8.61, 2.49, 29.53], [-8.65, 0.0, 31.39], [-6.52, 1.31, 33.2], [-8.49, 2.59, 35.15], [-10.76, 3.73, 7.15], [-8.61, 4.98, 8.9], [-10.76, 6.22, 10.75], [-6.46, 3.73, 12.59], [-8.61, 4.97, 14.35], [-10.77, 6.22, 17.45], [-6.46, 3.73, 19.21], [-8.61, 4.97, 21.06], [-10.77, 6.22, 22.91], [-8.61, 7.46, 24.66], [-8.61, 4.97, 27.77], [-10.77, 6.22, 29.53], [-10.77, 3.73, 31.44], [-8.55, 4.97, 33.21], [-10.7, 6.22, 35.05], [-4.3, 0.0, 7.15], [-2.15, 1.25, 8.9], [-4.3, 2.49, 10.75], [-0.0, 0.0, 12.59], [-2.15, 1.24, 14.35], [-4.31, 2.49, 17.45], [-0.0, 0.0, 19.21], [-2.15, 1.24, 21.06], [-4.31, 2.49, 22.91], [-2.15, 3.73, 24.66], [-2.15, 1.24, 27.77], [-4.31, 2.49, 29.53], [-4.34, 0.0, 31.38], [-2.2, 1.23, 33.16], [-4.33, 2.5, 34.92], [-6.45, 3.73, 7.15], [-4.3, 4.98, 8.9], [-6.45, 6.22, 10.75], [-2.15, 3.73, 12.59], [-4.31, 4.97, 14.35], [-6.46, 6.22, 17.45], [-2.15, 3.73, 19.21], [-4.31, 4.97, 21.06], [-6.46, 6.22, 22.91], [-4.31, 7.46, 24.66], [-4.31, 4.97, 27.77], [-6.46, 6.22, 29.53], [-6.52, 3.71, 31.36], [-4.42, 5.01, 33.16], [-6.44, 6.24, 35.03], [-12.91, 0.0, 7.15], [-10.76, 1.25, 8.9], [-12.91, 2.49, 10.75], [-8.61, 0.0, 12.59], [-10.77, 1.24, 14.35], [-12.92, 2.49, 17.45], [-8.61, 0.0, 19.21], [-10.77, 1.24, 21.06], [-0.0, 2.49, 22.91], [-10.77, 3.73, 24.66], [-10.77, 1.24, 27.77], [-0.0, 2.49, 29.53], [-12.83, 0.02, 31.49], [-10.69, 1.2, 33.2], [-0.03, 2.4, 34.96], [-2.14, 3.73, 7.15], [-12.91, 4.98, 8.9], [-2.15, 6.22, 10.75], [-10.77, 3.73, 12.59], [-0.0, 4.97, 14.35], [-2.15, 6.22, 17.45], [-10.77, 3.73, 19.21], [-0.0, 4.97, 21.06], [-2.15, 6.22, 22.91], [-0.0, 7.46, 24.66], [-12.92, 4.97, 27.77], [-2.15, 6.22, 29.53], [-2.1, 3.74, 31.43], [-12.9, 4.92, 33.19], [-2.23, 6.15, 34.89], [-10.63, 0.26, 48.74], [-0.07, 5.98, 48.85], [-0.77, 0.47, 46.96], [-11.48, 2.12, 46.94], [-10.66, 0.24, 45.09], [-12.85, 6.07, 45.09], [-0.76, 0.48, 43.27], [-11.49, 2.12, 43.27], [-10.64, 0.24, 41.44], [-12.84, 6.07, 41.45], [-0.74, 0.49, 39.58], [-11.45, 2.11, 39.59], [-10.56, 0.3, 37.62], [-12.9, 6.03, 37.75], [-0.29, 3.24, 48.74], [-2.65, 1.51, 48.85], [-3.36, 3.46, 46.96], [-1.15, 5.1, 46.94], [-0.32, 3.23, 45.09], [-2.52, 1.59, 45.09], [-3.34, 3.46, 43.27], [-1.15, 5.11, 43.27], [-0.31, 3.22, 41.44], [-2.52, 1.6, 41.44], [-3.34, 3.48, 39.58], [-1.12, 5.11, 39.61], [-0.23, 3.27, 37.73], [-2.57, 1.57, 37.74], [-5.46, 1.75, 48.74], [-7.82, 0.02, 48.85], [-8.52, 1.97, 46.96], [-6.31, 3.61, 46.94], [-5.49, 1.73, 45.09], [-7.68, 0.1, 45.09], [-8.51, 1.97, 43.27], [-6.32, 3.62, 43.27], [-5.49, 1.75, 41.44], [-7.69, 0.1, 41.43], [-8.5, 1.99, 39.58], [-6.31, 3.64, 39.55], [-5.39, 1.83, 37.63], [-7.74, 0.09, 37.73], [-2.87, 6.23, 48.74], [-5.24, 4.49, 48.85], [-5.94, 6.44, 46.96], [-3.73, 0.63, 46.94], [-2.9, 6.21, 45.09], [-5.1, 4.58, 45.09], [-5.92, 6.45, 43.27], [-3.73, 0.63, 43.27], [-2.9, 6.22, 41.44], [-5.11, 4.58, 41.43], [-5.93, 6.48, 39.58], [-3.72, 0.66, 39.58], [-2.8, 6.27, 37.73], [-5.15, 4.57, 37.73], [-8.04, 4.74, 48.74], [-10.4, 3.0, 48.85], [-11.11, 4.95, 46.96], [-8.9, 6.59, 46.94], [-8.07, 4.72, 45.09], [-10.27, 3.09, 45.09], [-11.09, 4.96, 43.27], [-8.9, 6.6, 43.27], [-8.07, 4.72, 41.44], [-10.26, 3.08, 41.44], [-11.07, 4.97, 39.58], [-8.87, 6.59, 39.55], [-7.94, 4.79, 37.49], [-10.32, 3.05, 37.75]], "relaxed_positions_A": [[-8.6, 0.0, 7.15], [-6.45, 1.25, 8.9], [-8.61, 2.49, 10.75], [-4.31, 0.0, 12.59], [-6.46, 1.24, 14.35], [-8.61, 2.49, 17.45], [-4.31, 0.0, 19.21], [-6.46, 1.24, 21.06], [-8.61, 2.49, 22.91], [-6.46, 3.73, 24.66], [-6.46, 1.24, 27.77], [-8.61, 2.49, 29.53], [-8.63, 0.0, 31.4], [-6.5, 1.31, 33.24], [-8.5, 2.56, 35.19], [-10.76, 3.73, 7.15], [-8.61, 4.98, 8.9], [-10.76, 6.22, 10.75], [-6.46, 3.73, 12.59], [-8.61, 4.97, 14.35], [-10.77, 6.22, 17.45], [-6.46, 3.73, 19.21], [-8.61, 4.97, 21.06], [-10.77, 6.22, 22.91], [-8.61, 7.46, 24.66], [-8.61, 4.97, 27.77], [-10.77, 6.22, 29.53], [-10.75, 3.71, 31.44], [-8.53, 4.97, 33.24], [-10.69, 6.19, 35.06], [-4.3, 0.0, 7.15], [-2.15, 1.25, 8.9], [-4.3, 2.49, 10.75], [0.0, 0.0, 12.59], [-2.15, 1.24, 14.35], [-4.31, 2.49, 17.45], [0.0, 0.0, 19.21], [-2.15, 1.24, 21.06], [-4.31, 2.49, 22.91], [-2.15, 3.73, 24.66], [-2.15, 1.24, 27.77], [-4.31, 2.49, 29.53], [-4.32, -0.0, 31.35], [-2.22, 1.23, 33.15], [-4.31, 2.51, 34.94], [-6.45, 3.73, 7.15], [-4.3, 4.98, 8.9], [-6.45, 6.22, 10.75], [-2.15, 3.73, 12.59], [-4.31, 4.97, 14.35], [-6.46, 6.22, 17.45], [-2.15, 3.73, 19.21], [-4.31, 4.97, 21.06], [-6.46, 6.22, 22.91], [-4.31, 7.46, 24.66], [-4.31, 4.97, 27.77], [-6.46, 6.22, 29.53], [-6.51, 3.7, 31.35], [-4.43, 5.02, 33.17], [-6.44, 6.24, 35.08], [-12.91, 0.0, 7.15], [-10.76, 1.25, 8.9], [-12.91, 2.49, 10.75], [-8.61, 0.0, 12.59], [-10.77, 1.24, 14.35], [-12.92, 2.49, 17.45], [-8.61, 0.0, 19.21], [-10.77, 1.24, 21.06], [0.0, 2.49, 22.91], [-10.77, 3.73, 24.66], [-10.77, 1.24, 27.77], [0.0, 2.49, 29.53], [-12.83, -0.0, 31.48], [-10.68, 1.19, 33.21], [-0.02, 2.38, 34.94], [-2.14, 3.73, 7.15], [-12.91, 4.98, 8.9], [-2.15, 6.22, 10.75], [-10.77, 3.73, 12.59], [0.0, 4.97, 14.35], [-2.15, 6.22, 17.45], [-10.77, 3.73, 19.21], [0.0, 4.97, 21.06], [-2.15, 6.22, 22.91], [0.0, 7.46, 24.66], [-12.92, 4.97, 27.77], [-2.15, 6.22, 29.53], [-2.09, 3.74, 31.4], [-12.89, 4.9, 33.19], [-2.21, 6.17, 34.88], [-10.65, 0.26, 48.81], [-0.09, 5.98, 48.92], [-0.79, 0.47, 47.02], [-11.5, 2.11, 47.01], [-10.68, 0.24, 45.16], [-12.87, 6.06, 45.16], [-0.78, 0.48, 43.34], [-11.51, 2.12, 43.33], [-10.64, 0.26, 41.48], [-12.85, 6.08, 41.5], [-0.77, 0.49, 39.63], [-11.46, 2.12, 39.6], [-10.57, 0.3, 37.67], [-12.93, 6.04, 37.76], [-0.31, 3.24, 48.81], [-2.68, 1.5, 48.92], [-3.38, 3.45, 47.02], [-1.17, 5.1, 47.01], [-0.34, 3.22, 45.16], [-2.54, 1.59, 45.16], [-3.36, 3.46, 43.34], [-1.17, 5.1, 43.33], [-0.32, 3.25, 41.48], [-2.52, 1.61, 41.49], [-3.36, 3.48, 39.62], [-1.12, 5.12, 39.62], [-0.23, 3.28, 37.75], [-2.59, 1.56, 37.75], [-5.48, 1.75, 48.81], [-7.84, 0.01, 48.92], [-8.55, 1.96, 47.02], [-6.34, 3.6, 47.01], [-5.51, 1.73, 45.16], [-7.71, 0.1, 45.16], [-8.53, 1.97, 43.34], [-6.34, 3.61, 43.33], [-5.49, 1.76, 41.47], [-7.69, 0.12, 41.47], [-8.53, 2.0, 39.62], [-6.31, 3.64, 39.57], [-5.38, 1.82, 37.67], [-7.77, 0.11, 37.73], [-2.9, 6.22, 48.81], [-5.26, 4.49, 48.92], [-5.96, 6.44, 47.02], [-3.75, 0.62, 47.01], [-2.93, 6.21, 45.16], [-5.12, 4.57, 45.16], [-5.95, 6.44, 43.34], [-3.76, 0.63, 43.33], [-2.9, 6.24, 41.48], [-5.11, 4.6, 41.47], [-5.95, 6.47, 39.61], [-3.72, 0.66, 39.6], [-2.8, 6.27, 37.76], [-5.17, 4.57, 37.74], [-8.06, 4.73, 48.81], [-10.43, 2.99, 48.92], [-11.13, 4.95, 47.02], [-8.92, 6.59, 47.01], [-8.09, 4.71, 45.16], [-10.29, 3.08, 45.16], [-11.11, 4.95, 43.34], [-8.92, 6.59, 43.33], [-8.06, 4.74, 41.47], [-10.27, 3.1, 41.49], [-11.1, 4.97, 39.63], [-8.88, 6.6, 39.57], [-7.96, 4.8, 37.57], [-10.35, 3.08, 37.75]], "largest_force_eV_per_A": 0.016}, "notes_on_the_results": {"warnings": ["Spin–orbit coupling may close or invert Bi₂Te₂Se's gap, so its edges may be out by a few tenths of an eV.", "The Fermi level has reached r²SCAN's own conduction band, whose carriers hold it back, so the barriers are less sure. The edges are read just behind the relaxed atoms.", "The comparison with measurements had no search of the whole zone, and took every spin–orbit shift from r²SCAN, so it doesn't test how the edges of Bi₂Te₂Se are found here."], "why_null": "Values of electron_barrier_eV, hole_barrier_eV and interface_dipole_eV that aren't known to be sound are left out."}, "run_times": ["structure search with the learned potential PET-MAD and D3 (160 atoms): 199 s on 16 vCPUs (AMD EPYC).", "r²SCAN+rVV10 potentials and edges of a bulk crystal in our DFT code (5 atoms): 8 s on 16 vCPUs (AMD EPYC).", "HSE06 band edges of a bulk crystal in our DFT code (5 atoms): 10 s on 16 vCPUs (AMD EPYC).", "r²SCAN+rVV10 relaxation of a slab in our DFT code, 3 runs (70 to 160 atoms): 76 to 639 s each on 16 vCPUs (Intel Xeon).", "r²SCAN+rVV10 single point of a slab in our DFT code (160 atoms): 320 s on 60 vCPUs (AMD EPYC).", "r²SCAN+rVV10 single point of a slab in our DFT code, 2 runs (70 to 90 atoms): 56 to 319 s each on 16 vCPUs (Intel Xeon).", "HSE06 band edges of Bi₂Te₂Se, at listed points and over the zone, in our DFT code (5 atoms): 17 s on 16 vCPUs (Intel Xeon).", "HSE06 band edges of Bi₂Te₂Se over the zone, without and with spin–orbit coupling, each started from r²SCAN, in our DFT code (5 atoms): 172 s on 16 vCPUs (Intel Xeon)."]}